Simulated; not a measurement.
{"formula": "Sc2PtSn2", "space_group": "C2/m", "property": "orbital make-up of the electronic states", "method": {"name": "r²SCAN, with Löwdin's projections of the states", "program": "our DFT code", "known_error": "In our tests on 61 crystals, our DFT code and VASP agreed within 0.05 eV on a centre and 1 point on a share nine times in ten, but another choice of orbitals often changes a share by 10 to 60% of itself, and typically moves a centre by 0.1 eV, or by 0.3 for an early metal's d and 0.7 for a metal's p."}, "notes": ["Our DFT code projects the states on free atoms' orbitals, made orthogonal by Löwdin's method, and our own script averages over energy, so counts and shares are approximate.", "A shell's centre is the mean energy of the middle 80% of its filled states, over all its element's atoms, and its marks are the means around their 10% and 90% points. Its count includes its share of the bonds, so a formally empty shell has one too.", "Energies are from the Fermi level, and states are counted down to −12 eV, or −17 for Sc 3d, Sn 5s and Sn 5p. A shell may have gaps between its marks, so its centre is a mean and needn't be a level. Weight in a distant band can pull a mark far out, and the centre too.", "Densities of states are of both spins, and are converged to about 5%, except beside narrow peaks and in dips. Those at the Fermi level are averaged over about 0.1 eV, so beside a steep edge they take in its tail.", "The rest of the states lies in shells that aren't named, such as most elements' outer s, or in no orbital, as between the atoms. Most metals' empty p shells aren't projected on, so their neighbours' counts and shares take in part of that weight.", "The d shell of Sc is wide enough to take in part of the neighbours' states, so its weight in the filled states and at the Fermi level can be too high.", "These states are calculated without spin–orbit coupling, which would split Pt 5d and Sn 5p."], "structure": {"cell": {"a": 10.471, "b": 4.291, "c": 10.64, "beta": 115.18}, "sites": [["Sc", "4i", -0.011, 0, 0.3187], ["Sc", "4i", 0.1768, 0, 0.1268], ["Pt", "4i", 0.2898, 0, 0.685], ["Sn", "4i", 0.3489, 0, 0.4525], ["Sn", "4i", 0.4492, 0, 0.1078]], "relaxed_in": "r²SCAN", "starting_structure": "a guess, made by putting other elements into a structure that a learned potential had relaxed, and scaling its cell"}, "values": {"filled_shells": {"Sc 3d": {"electrons_per_atom": 1.8, "centre_eV": -1.98, "lower_mark_eV": -5.7, "upper_mark_eV": -0.2}, "Pt 5d": {"electrons_per_atom": 9.0, "centre_eV": -4.02, "lower_mark_eV": -5.2, "upper_mark_eV": -2.5}, "Sn 5s": {"electrons_per_atom": 1.4, "centre_eV": -8.04, "lower_mark_eV": -10.0, "upper_mark_eV": -3.3}, "Sn 5p": {"electrons_per_atom": 3.1, "centre_eV": -3.2, "lower_mark_eV": -6.5, "upper_mark_eV": -1.0}}, "states_at_the_fermi_level_per_eV_per_atom": 0.67, "mean_states_per_eV_per_atom_in_ranges_from_the_fermi_level": {"−1.5 to 0 eV": 0.5, "−0.3 to 0 eV": 0.48, "0 to 0.3 eV": 0.7, "0 to 1.5 eV": 0.7}, "shares_at_the_fermi_level_percent": {"Sc 3d": 64, "Sn 5p": 20, "Pt 5d": 7, "Sn 5s": 2, "the rest": 8}, "states_at_the_fermi_level_per_eV_per_atom_of_its_element": {"Sc 3d": 1.07, "Pt 5d": 0.22, "Sn 5s": 0.025, "Sn 5p": 0.33}}, "ground_state": {"method": "r²SCAN", "program": "our DFT code", "energy_above_hull_meV_per_atom": 88, "magnetic_order": "none"}, "notes_on_the_results": {"notes": ["Within 1.5 eV of the Fermi level the density of states, per eV and atom and averaged over about 0.1 eV, is highest (0.88) at +1.40 eV. Within 1.5 eV of the Fermi level it is lowest (0.36) at −0.90 eV."]}, "run_times": {"this_property": ["Our DFT code, r²SCAN single point with density of states (10 atoms, 9×9×9 k-mesh, 17×17×17 k-mesh for the density of states): 2.0 min on 16 vCPUs (AMD EPYC)."]}}